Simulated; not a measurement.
{"formula": "Sc3Mg3PtSi2", "space_group": "P-62m", "property": "plasma frequency and Fermi velocity", "method": {"name": "r²SCAN", "program": "The DFT code and BoltzTraP2 26.3.1", "known_error": "In our tests on 28 metals, its plasma frequencies missed the measured ones by 13% in the median and were mostly too high, most of all in the magnets Fe and FeSn, at 1.7 and 2.6 times the measured."}, "notes": ["BoltzTraP2 interpolated the bands from 126 irreducible k-points. The sums over the Fermi surface are at 300 K, without spin–orbit coupling. The plasma frequency is Drude's, unscreened. All electrons are taken to have one mean free path λ, which isn't calculated. Correlations that make electrons heavier are left out."], "values": {"plasma_frequency_eV": 2.52, "rms_fermi_velocity_1e5_m_per_s": 4.13, "resistivity_times_mean_free_path_1e-16_ohm_m2": 35.7, "lowest_plasma_frequency_eV": 1.74, "highest_plasma_frequency_eV": 3.61, "resistivity_times_mean_free_path_along_best_axis_1e-16_ohm_m2": 19.5, "resistivity_times_mean_free_path_along_worst_axis_1e-16_ohm_m2": 61.1}, "structure": {"cell": {"a": 6.962, "c": 4.05}, "sites": [["Sc", "3f", 0.4157, 0, 0], ["Mg", "3g", 0.7534, 0, 0.5], ["Pt", "1a", 0, 0, 0], ["Si", "2d", "1/3", "2/3", 0.5]], "relaxed_in": "r²SCAN", "starting_structure": "a guess, made by putting other elements into another crystal's structure, and relaxing or resizing it with learned potentials"}, "ground_state": {"method": "r²SCAN", "program": "dft", "energy_above_hull_meV_per_atom": 0, "magnetic_order": "none"}, "notes_on_the_results": {"notes": ["The plasma frequency is 1.74 eV in the ab plane and 3.61 along c, with a root mean square of 2.52. On their own k-mesh, these sums have 0.27 states per eV and atom at the Fermi level.", "The resistivity times λ is 61.1 × 10⁻¹⁶ Ω m² in the ab plane and 19.5 along c, with a harmonic mean of 35.7."]}, "run_times": {"this_property": ["r²SCAN single point with band energies (9 atoms, 360 k-points, bands at 56 k-points): 20 s on 4 vCPUs (AMD EPYC).", "r²SCAN single point with band energies, 2 runs (9 atoms, 360 k-points): 11 s (bands at 126 k-points) and 14 s (bands at 320 k-points) on 16 vCPUs (AMD EPYC).", "BoltzTraP2, band interpolation and Boltzmann transport, 2 runs (9 atoms): 6 s (5 bands, 56 irreducible k-points) and 6 s (6 bands, 126 irreducible k-points) on 4 vCPUs (AMD EPYC).", "Together these used 8.8 vCPU-minutes."]}}